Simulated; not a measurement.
{"formula": "RbLu(NH2)4", "space_group": "C2/c", "property": "Bader charges", "method": {"name": "r²SCAN, with Bader's analysis of the density", "program": "our DFT code", "known_error": "In our tests on over 100 crystals, our DFT code's and VASP's mean charges of an element differed by 0.01 e in the median, and by about 0.3 e at most, in perchlorates, where our DFT code's match a calculation with all the electrons."}, "notes": ["Sites are numbered by element in the order of the structure's list, and are given only where an element's atoms differ by 0.05 e or more.", "A Bader charge is not an oxidation state: in a salt it's usually smaller, and in an alloy it also counts how the atoms share the space.", "Our own script averages the atoms' charges, and gives any maximum of the density on a bond between two like atoms of a non-metal or metalloid to those atoms.", "The remaining notes are on the crystal's structure and ground state.", "The gap in r²SCAN is typically 20 to 30% too narrow, by our tests."], "values": {"mean_charges_e": {"Rb": 0.84, "Lu": 2.18, "N": -1.38, "H": 0.31}, "charges_of_unlike_sites_e": {"N1": -1.41, "N2": -1.36, "H1": 0.31, "H2": 0.31, "H3": 0.29, "H4": 0.35}, "mean_basin_volumes_Å3": {"Rb": 27.9, "Lu": 12.8, "N": 18.6, "H": 5.3}}, "structure": {"cell": {"a": 7.188, "b": 17.034, "c": 5.752, "beta": 116.16}, "sites": [["Rb", "4e", 0, 0.1931, 0.25], ["Lu", "4e", 0, 0.4361, 0.25], ["N", "8f", 0.201, 0.458, 0.6919], ["N", "8f", 0.2036, 0.3421, 0.1875], ["H", "8f", 0.1467, 0.313, 0.0148], ["H", "8f", 0.1527, 0.0201, 0.2403], ["H", "8f", 0.1542, 0.1397, 0.7891], ["H", "8f", 0.2039, 0.4209, 0.8328]], "relaxed_in": "r²SCAN", "starting_structure": "a guess, made by putting other elements into another crystal's structure, and relaxing or resizing it with learned potentials"}, "ground_state": {"method": "r²SCAN", "program": "our DFT code", "energy_above_hull_meV_per_atom": 0, "magnetic_order": "none"}, "run_times": {"this_property": ["Our DFT code, r²SCAN single point with Bader charges (28 atoms, 135 k-points): 19 s on 16 vCPUs (Intel Xeon)."]}}